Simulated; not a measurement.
{"material": "Pca2₁ HfO₂(100) on Pmc2₁ ScAlN₂(010) [wurtzite (10-10)]", "family": "junctions of semiconductors and insulators", "design": {"substrate": "ScAlN2", "film": "HfO2 Pca2_1", "fit": 1}, "method": "One abrupt interface between two stoichiometric slabs in vacuum, at 0 K, with the film strained to the substrate. Indices are on the axes of each space group's standard setting. Each crystal was relaxed beforehand in r²SCAN+rVV10 in VASP. The learned potential PET-MAD ranked its faces and endings, and with D3 chose the arrangement, and but for magnetic metals and some other magnets set the film's thinning and inner displacements and each slab's far face, which DFT holds as they are. r²SCAN+rVV10 in our DFT code (PAW, 480 eV, dipole correction) relaxed up to 6 Å on each side of the interface, and the same atoms of each slab alone, for up to three pairs of endings. The values are those of the pair with the highest work of separation less the cost of its two cuts, which is the potential's less what the bare slabs gain in DFT. Band edges are those of the unstrained bulk crystals in HSE06, plus any spin–orbit shift from r²SCAN in VASP, lined up by the atoms' potentials in each slab's middle, and followed to the interface along any field there.", "check_against_measurements": {"summary": "The valence offsets were compared with published measurements on 103 pairs, whatever face was measured, and the conduction offsets on 40, many of them derived from measured gaps. They were 0.91 and 0.93 eV off (root mean square). Half of the valence offsets were within 0.38 eV, but 19 missed by over 1 eV, and the worst by 3.9 eV. Sorted afterwards, those with a face that is said to be made neutral by a partly filled plane, or with a warning of a field, did no better than predicting no change, and those with a gap of over 6 eV were about 1.2 eV off. The work and the dipole are unchecked. About a fifth of the library was added after this comparison: most of its magnets, ordered alloys and semimetals, every crystal of over 24 atoms, and those with Pr, Nd or a noble gas.", "properties": {"valence offset": {"bar": "missed, with a mean error in a change of 0.92 eV, against a bar of 0.35 and 1.76 for predicting no change", "least_change_taken_as_resolved": "0.95 eV"}, "conduction offset": {"bar": "missed, with a mean error in a change of 0.70 eV, against a bar of 0.35 and 1.42 for predicting no change", "least_change_taken_as_resolved": "0.95 eV"}}}, "warnings": ["Under this face, ScAlN₂'s ordered cell has planes with unlike shares of Sc and Al, where a random alloy's are alike. So its bare levels and the values belong to this ordering and ending, and needn't be the alloy's.", "ScAlN₂ is a small ordered cell, which stands for a crystal whose mixed atoms are usually disordered. Its gap and band edges may differ from a random one's by a few tenths of an eV.", "Nothing tests how far the two crystals would react in time, or whether this interface could be grown. Other faces, endings or oxygen contents can give very different values."], "caution": "Some of these results are doubtful; see the notes after them.", "substrate": {"formula": "ScAlN2", "space_group": "Pmc2_1", "lattice_lengths_A": [3.322, 5.916, 4.934], "face": "(010)", "cells_in_the_ending": 1, "outer_planes_before_relaxing": "ScN, AlN at 1.0 Å, AlN at 2.8 Å", "on_the_relaxed_bare_face": "each element's outermost atom lies at a depth of 0.0 Å for Sc, 0.0 Å for N and 0.9 Å for Al", "hse06_gap_eV": 4.21, "r2scan_rvv10_gap_without_spin_orbit_coupling_eV": 3.37, "spin_orbit_coupling_included": false, "bare_ionisation_energy_eV": 4.51, "bare_electron_affinity_eV": 0.3}, "film": {"formula": "HfO2", "space_group": "Pca2_1", "lattice_lengths_A": [5.223, 5.015, 5.037], "face": "(100)", "cells_in_the_ending": 1, "outer_planes_before_relaxing": "O, O at 0.5 Å, Hf at 1.1 Å, Hf at 1.4 Å (the cut goes through a plane of O₂, and leaves it partly filled, with O)", "on_the_relaxed_bare_face": "each element's outermost atom lies at a depth of 0.0 Å for O and 0.9 Å for Hf", "note": "The lattice lengths are the unstrained crystal's, and the bare levels the strained film's.", "hse06_gap_eV": 6.04, "r2scan_rvv10_gap_without_spin_orbit_coupling_eV": 4.95, "spin_orbit_coupling_included": true, "bare_ionisation_energy_eV": 8.8, "bare_electron_affinity_eV": 2.76}, "fit": "2 cells of HfO₂(100) on 3 of ScAlN₂(010), with [010] along [001], in 49.2 Å² and 180 atoms; the film is strained by −1.1% and −1.6% in the plane and +1.2% along its normal", "values": {"valence_offset_eV": -2.39, "conduction_offset_eV": -0.56, "work_of_separation_J_per_m2": 2.1, "shortest_distance_across_A": 2.06, "interface_dipole_eV": 1.9, "alignment": "staggered (type II), with the lower conduction edge in HfO₂ and the higher valence edge in ScAlN₂"}, "standard_errors": {}, "definitions": {"valence_offset_eV": "The film's valence edge less the substrate's.", "conduction_offset_eV": "The film's conduction edge less the substrate's.", "work_of_separation_J_per_m2": "The energy to part the interface into two relaxed slabs, with the film still strained.", "shortest_distance_across_A": "The shortest distance between an atom of the substrate and one of the film.", "interface_dipole_eV": "How far joining raises the film's levels against the substrate's, from where a common vacuum level puts them."}, "search": ["the learned potential PET-MAD, with D3's dispersion, relaxed 32 placings, and has a work of separation of 2.14 J/m² for this one", "ScAlN₂ ends, before relaxing and in one cell of its face, in ScN, AlN at 1.0 Å, AlN at 2.8 Å", "HfO₂ ends, before relaxing and in one cell of its face, in O, O at 0.5 Å, Hf at 1.1 Å, Hf at 1.4 Å (the cut goes through a plane of O₂, and leaves it partly filled, with O)", "ScAlN₂'s indices are on its ordered cell's axes, and its (010) is the (10-10) face of its parent wurtzite"], "other_endings": [], "bonding": "shortest distance across 2.06 Å (O–Sc, the film's atom first); contacts within 1.17 times their covalent radii and 0.7 Å of both atoms' shortest: O–Sc 10.2 per nm² at 2.06–2.42 Å, Hf–N 4.1 per nm² at 2.20 Å", "structure": {"cell_A": [[0.0, 4.934, 0.0], [-9.965, 0.0, 0.0], [0.0, 0.0, 56.0]], "symbols": "Sc N Al N N Al N Sc Sc N Al N N Al N Sc Sc N Al N N Al N Sc Sc N Al N N Al N Sc Sc N Al N N Al N Sc Sc N Al N N Al N Sc Sc N Al N N Al N Sc Sc N Al N N Al N Sc Sc N Al N N Al N Sc Sc N Al N N Al N Sc Sc N Al N N Al N Sc Sc N Al N N Al N Sc O O Hf Hf O O O O Hf Hf O O O O Hf Hf O O O O Hf Hf O O O O Hf Hf O O O O Hf Hf O O O O Hf Hf O O O O Hf Hf O O O O Hf Hf O O O O Hf Hf O O O O Hf Hf O O O O Hf Hf O O O O Hf Hf O O O O Hf Hf O O", "substrate_atoms": 96, "positions_from_the_learned_potential_A": [[-6.65, 4.9, 7.34], [-6.65, 2.86, 7.36], [-4.99, 2.43, 8.2], [-4.99, 0.51, 8.34], [-4.99, 2.97, 10.01], [-4.99, 4.84, 10.13], [-6.65, 0.31, 11.04], [-6.65, 2.47, 11.09], [-6.64, 0.0, 13.15], [-6.64, 2.77, 13.2], [-4.98, 2.38, 14.13], [-4.98, 0.5, 14.25], [-4.98, 2.96, 15.9], [-4.98, 4.84, 16.02], [-6.64, 0.31, 16.95], [-6.64, 2.47, 17.0], [-6.64, 0.0, 19.07], [-6.64, 2.77, 19.12], [-4.98, 2.38, 20.05], [-4.98, 0.5, 20.16], [-4.98, 2.96, 21.82], [-4.98, 4.84, 21.94], [-6.64, 0.31, 22.86], [-6.64, 2.47, 22.91], [-6.58, 4.93, 24.98], [-6.59, 2.76, 25.02], [-4.96, 2.38, 26.01], [-4.97, 0.5, 26.19], [-4.94, 2.96, 27.79], [-4.96, 4.85, 27.98], [-6.75, 0.11, 28.9], [-6.69, 2.5, 28.75], [-3.33, 4.9, 7.34], [-3.33, 2.86, 7.36], [-1.67, 2.43, 8.2], [-1.67, 0.51, 8.34], [-1.67, 2.97, 10.01], [-1.67, 4.84, 10.13], [-3.33, 0.31, 11.04], [-3.33, 2.47, 11.09], [-3.32, 0.0, 13.15], [-3.32, 2.77, 13.2], [-1.66, 2.38, 14.13], [-1.66, 0.5, 14.25], [-1.66, 2.96, 15.9], [-1.66, 4.84, 16.02], [-3.32, 0.31, 16.95], [-3.32, 2.47, 17.0], [-3.32, 0.0, 19.07], [-3.32, 2.77, 19.12], [-1.66, 2.38, 20.05], [-1.66, 0.5, 20.16], [-1.66, 2.96, 21.82], [-1.66, 4.84, 21.94], [-3.32, 0.31, 22.86], [-3.32, 2.47, 22.91], [-3.34, 0.02, 25.0], [-3.34, 2.78, 25.02], [-1.66, 2.41, 25.93], [-1.67, 0.53, 26.02], [-1.65, 3.05, 27.66], [-1.59, 0.0, 27.81], [-3.23, 0.41, 28.87], [-3.21, 2.57, 28.87], [-0.01, 4.9, 7.34], [-0.01, 2.86, 7.36], [-8.31, 2.43, 8.2], [-8.31, 0.51, 8.34], [-8.31, 2.97, 10.01], [-8.31, 4.84, 10.13], [-0.0, 0.31, 11.04], [-0.0, 2.47, 11.09], [0.0, 0.0, 13.15], [0.0, 2.77, 13.2], [-8.3, 2.38, 14.13], [-8.3, 0.5, 14.25], [-8.3, 2.96, 15.9], [-8.3, 4.84, 16.02], [0.0, 0.31, 16.95], [0.0, 2.47, 17.0], [0.0, 0.0, 19.07], [0.0, 2.77, 19.12], [-8.3, 2.38, 20.05], [-8.3, 0.5, 20.16], [-8.3, 2.96, 21.82], [-8.3, 4.84, 21.94], [0.0, 0.31, 22.86], [0.0, 2.47, 22.91], [-9.96, 0.01, 24.96], [-9.96, 2.77, 24.99], [-8.29, 2.36, 25.89], [-8.26, 0.48, 25.99], [-8.3, 2.93, 27.63], [-8.34, 4.82, 27.76], [-9.91, 0.44, 28.58], [-0.0, 2.48, 28.77], [-1.23, 4.07, 48.66], [-3.92, 1.55, 48.48], [-2.52, 0.31, 47.73], [-5.07, 2.86, 47.52], [-1.65, 1.81, 46.83], [-3.74, 4.16, 46.56], [-1.25, 4.17, 46.05], [-4.2, 1.83, 45.7], [-2.52, 2.88, 45.1], [-5.03, 0.27, 44.76], [-1.8, 1.25, 44.2], [-3.76, 3.85, 43.76], [-1.27, 3.85, 43.46], [-4.34, 1.22, 42.96], [-2.51, 0.26, 42.44], [-5.0, 2.91, 42.09], [-1.83, 1.94, 41.57], [-3.75, 4.26, 41.03], [-1.25, 4.25, 40.86], [-4.32, 1.94, 40.32], [-2.51, 2.91, 39.8], [-5.0, 0.26, 39.44], [-1.85, 1.22, 38.93], [-3.75, 3.84, 38.39], [-1.26, 3.84, 38.22], [-4.34, 1.22, 37.67], [-2.51, 0.26, 37.16], [-5.0, 2.91, 36.8], [-1.83, 1.94, 36.28], [-3.76, 4.21, 35.8], [-1.27, 4.29, 35.39], [-4.16, 1.77, 35.12], [-2.58, 2.9, 34.54], [-5.02, 0.31, 34.08], [-1.34, 1.8, 33.43], [-3.96, 3.71, 33.3], [-1.38, 4.35, 32.35], [-4.03, 1.11, 32.23], [-2.73, 0.25, 31.02], [-5.22, 2.75, 31.9], [-1.56, 1.98, 30.52], [-3.87, 3.49, 30.64], [-6.21, 4.07, 48.66], [-8.9, 1.55, 48.48], [-7.5, 0.31, 47.73], [-0.09, 2.86, 47.52], [-6.63, 1.81, 46.83], [-8.73, 4.16, 46.56], [-6.24, 4.17, 46.05], [-9.19, 1.83, 45.7], [-7.5, 2.88, 45.1], [-0.05, 0.27, 44.76], [-6.78, 1.25, 44.2], [-8.74, 3.85, 43.76], [-6.25, 3.85, 43.46], [-9.32, 1.22, 42.96], [-7.49, 0.26, 42.44], [-0.02, 2.91, 42.09], [-6.81, 1.94, 41.57], [-8.73, 4.26, 41.03], [-6.24, 4.25, 40.86], [-9.3, 1.94, 40.32], [-7.49, 2.91, 39.8], [-0.02, 0.26, 39.44], [-6.83, 1.22, 38.93], [-8.74, 3.84, 38.39], [-6.25, 3.84, 38.22], [-9.32, 1.22, 37.67], [-7.49, 0.26, 37.16], [-0.02, 2.91, 36.8], [-6.81, 1.94, 36.28], [-8.74, 4.2, 35.8], [-6.26, 4.29, 35.41], [-9.18, 1.76, 35.1], [-7.6, 2.89, 34.56], [-0.03, 0.29, 33.99], [-6.27, 1.84, 33.51], [-8.92, 3.68, 33.24], [-6.37, 4.41, 32.34], [-9.0, 1.08, 32.18], [-7.65, 0.13, 30.93], [-0.22, 2.72, 31.85], [-6.65, 2.01, 30.74], [-8.94, 3.47, 30.48]], "relaxed_positions_A": [[-6.65, 4.9, 7.34], [-6.65, 2.86, 7.36], [-4.99, 2.43, 8.2], [-4.99, 0.51, 8.34], [-4.99, 2.97, 10.01], [-4.99, 4.84, 10.13], [-6.65, 0.31, 11.04], [-6.65, 2.47, 11.09], [-6.64, 0.0, 13.15], [-6.64, 2.77, 13.2], [-4.98, 2.38, 14.13], [-4.98, 0.5, 14.25], [-4.98, 2.96, 15.9], [-4.98, 4.84, 16.02], [-6.64, 0.31, 16.95], [-6.64, 2.47, 17.0], [-6.64, 0.0, 19.07], [-6.64, 2.77, 19.12], [-4.98, 2.38, 20.05], [-4.98, 0.5, 20.16], [-4.98, 2.96, 21.82], [-4.98, 4.84, 21.94], [-6.64, 0.31, 22.86], [-6.64, 2.47, 22.91], [-6.59, 4.93, 24.99], [-6.59, 2.77, 25.03], [-4.96, 2.38, 26.0], [-4.97, 0.49, 26.19], [-4.94, 2.95, 27.8], [-4.96, 4.84, 27.98], [-6.75, 0.1, 28.92], [-6.69, 2.49, 28.76], [-3.33, 4.9, 7.34], [-3.33, 2.86, 7.36], [-1.67, 2.43, 8.2], [-1.67, 0.51, 8.34], [-1.67, 2.97, 10.01], [-1.67, 4.84, 10.13], [-3.33, 0.31, 11.04], [-3.33, 2.47, 11.09], [-3.32, 0.0, 13.15], [-3.32, 2.77, 13.2], [-1.66, 2.38, 14.13], [-1.66, 0.5, 14.25], [-1.66, 2.96, 15.9], [-1.66, 4.84, 16.02], [-3.32, 0.31, 16.95], [-3.32, 2.47, 17.0], [-3.32, 0.0, 19.07], [-3.32, 2.77, 19.12], [-1.66, 2.38, 20.05], [-1.66, 0.5, 20.16], [-1.66, 2.96, 21.82], [-1.66, 4.84, 21.94], [-3.32, 0.31, 22.86], [-3.32, 2.47, 22.91], [-3.34, 0.01, 25.0], [-3.34, 2.79, 25.03], [-1.66, 2.4, 25.93], [-1.67, 0.53, 26.03], [-1.66, 3.04, 27.68], [-1.59, -0.01, 27.82], [-3.23, 0.41, 28.88], [-3.21, 2.57, 28.87], [-0.01, 4.9, 7.34], [-0.01, 2.86, 7.36], [-8.31, 2.43, 8.2], [-8.31, 0.51, 8.34], [-8.31, 2.97, 10.01], [-8.31, 4.84, 10.13], [-0.0, 0.31, 11.04], [-0.0, 2.47, 11.09], [0.0, 0.0, 13.15], [0.0, 2.77, 13.2], [-8.3, 2.38, 14.13], [-8.3, 0.5, 14.25], [-8.3, 2.96, 15.9], [-8.3, 4.84, 16.02], [0.0, 0.31, 16.95], [0.0, 2.47, 17.0], [0.0, 0.0, 19.07], [0.0, 2.77, 19.12], [-8.3, 2.38, 20.05], [-8.3, 0.5, 20.16], [-8.3, 2.96, 21.82], [-8.3, 4.84, 21.94], [0.0, 0.31, 22.86], [0.0, 2.47, 22.91], [-9.96, 0.0, 24.96], [-9.96, 2.78, 25.0], [-8.29, 2.35, 25.89], [-8.26, 0.47, 26.0], [-8.3, 2.92, 27.63], [-8.35, 4.8, 27.77], [-9.91, 0.43, 28.62], [-0.0, 2.48, 28.77], [-1.23, 4.06, 48.66], [-3.91, 1.53, 48.47], [-2.52, 0.29, 47.72], [-5.06, 2.85, 47.51], [-1.64, 1.79, 46.83], [-3.74, 4.14, 46.56], [-1.25, 4.16, 46.04], [-4.2, 1.82, 45.69], [-2.51, 2.86, 45.09], [-5.03, 0.25, 44.75], [-1.79, 1.23, 44.19], [-3.75, 3.84, 43.75], [-1.27, 3.83, 43.45], [-4.33, 1.2, 42.95], [-2.51, 0.24, 42.44], [-5.0, 2.9, 42.08], [-1.83, 1.92, 41.56], [-3.74, 4.24, 41.02], [-1.25, 4.24, 40.85], [-4.32, 1.92, 40.31], [-2.51, 2.89, 39.79], [-5.0, 0.24, 39.44], [-1.84, 1.2, 38.92], [-3.75, 3.82, 38.38], [-1.26, 3.82, 38.21], [-4.33, 1.2, 37.66], [-2.51, 0.24, 37.15], [-5.0, 2.9, 36.79], [-1.83, 1.92, 36.27], [-3.76, 4.2, 35.82], [-1.27, 4.27, 35.4], [-4.16, 1.76, 35.12], [-2.59, 2.9, 34.53], [-5.03, 0.31, 34.07], [-1.35, 1.79, 33.45], [-3.98, 3.7, 33.31], [-1.4, 4.33, 32.38], [-4.04, 1.11, 32.23], [-2.74, 0.25, 31.02], [-5.24, 2.75, 31.9], [-1.58, 1.98, 30.53], [-3.89, 3.49, 30.65], [-6.21, 4.06, 48.66], [-8.9, 1.53, 48.47], [-7.5, 0.29, 47.72], [-0.08, 2.85, 47.51], [-6.62, 1.79, 46.83], [-8.72, 4.14, 46.56], [-6.23, 4.16, 46.04], [-9.18, 1.82, 45.69], [-7.5, 2.86, 45.09], [-0.04, 0.25, 44.75], [-6.78, 1.23, 44.19], [-8.74, 3.84, 43.75], [-6.25, 3.83, 43.45], [-9.32, 1.2, 42.95], [-7.49, 0.24, 42.44], [-0.02, 2.9, 42.08], [-6.81, 1.92, 41.56], [-8.72, 4.24, 41.02], [-6.23, 4.24, 40.85], [-9.3, 1.92, 40.31], [-7.49, 2.89, 39.79], [-0.02, 0.24, 39.44], [-6.82, 1.2, 38.92], [-8.73, 3.82, 38.38], [-6.24, 3.82, 38.21], [-9.32, 1.2, 37.66], [-7.49, 0.24, 37.15], [-0.02, 2.9, 36.79], [-6.81, 1.92, 36.27], [-8.74, 4.19, 35.81], [-6.26, 4.27, 35.42], [-9.18, 1.74, 35.1], [-7.61, 2.89, 34.55], [-0.04, 0.29, 33.98], [-6.28, 1.84, 33.52], [-8.94, 3.67, 33.26], [-6.39, 4.4, 32.36], [-9.01, 1.08, 32.2], [-7.66, 0.13, 30.92], [-0.23, 2.71, 31.85], [-6.67, 2.01, 30.76], [-8.95, 3.46, 30.49]], "largest_force_eV_per_A": 0.034}, "notes_on_the_results": {"warnings": ["HfO₂'s bare levels, and so the dipole, are those of its partly filled plane, and may be far from a real surface's. So may the line-up, where the crystals hardly bond."]}, "run_times": ["structure search with the learned potential PET-MAD and D3 (180 atoms): 327 s on 16 vCPUs (Intel Xeon).", "r²SCAN+rVV10 potentials and edges of a bulk crystal in our DFT code, 2 runs (8 to 12 atoms): 4 to 10 s each on 16 vCPUs (AMD EPYC, Intel Xeon).", "HSE06 band edges of a bulk crystal in our DFT code, 2 runs (8 to 12 atoms): 5 to 11 s each on 16 vCPUs (AMD EPYC).", "r²SCAN+rVV10 relaxation of a slab in our DFT code, 3 runs (84 to 180 atoms): 77 to 705 s each on 16 vCPUs (AMD EPYC).", "r²SCAN+rVV10 single point of a slab in our DFT code, 3 runs (84 to 180 atoms): 23 to 202 s each on 16 vCPUs (AMD EPYC)."]}